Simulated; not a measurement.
{"formula": "Cs2LiTiSb2", "space_group": "Ibam", "property": "effective masses", "method": {"name": "r²SCAN+rVV10 without spin–orbit coupling or phonons, as the bare bands' conductivity masses, averaged over each edge's carriers at 300 K", "program": "The DFT code and BoltzTraP2 26.3.1", "known_error": "We have no test on magnets or on bands as narrow as its holes', whose masses depend strongly on the functional, and whose real carriers often hop as small polarons."}, "notes": ["A carrier's mass is the harmonic mean over directions.", "The distance to the next band is the least at one k-point, among the states within 0.1 eV of the edge.", "The masses are averaged over magnetic domains.", "The moments are held in their order, which a real crystal may have lost at 300 K. Another order, even of nearly the same energy, can halve or double a heavy mass.", "The remaining notes are on the crystal's structure and ground state.", "Without a U, the gap in r²SCAN+rVV10 of a compound with moments on an open d shell can be several times too narrow.", "r²SCAN+rVV10 can choose the wrong magnetic order, or give one to a crystal that really has none."], "caution": "Some of these results are doubtful; see the notes after them.", "structure": {"cell": {"a": 7.011, "b": 17.256, "c": 6.854}, "sites": [["Cs", "8j", 0.2232, 0.1789, 0], ["Li", "4a", 0, 0, 0.25], ["Ti", "4b", 0.5, 0, 0.25], ["Sb", "8j", 0.2287, 0.4157, 0]], "relaxed_in": "r²SCAN+rVV10", "starting_structure": "a guess, made by putting other elements into another crystal's structure, and relaxing or resizing it with learned potentials"}, "values": {"electron_mass_mₑ": 1.2, "electron_masses_by_direction_mₑ": {"along c": 0.47, "along b": 4.1, "along a": 5.6}, "electron_density_of_states_mass_mₑ": 1.5, "effective_density_of_conduction_states_at_300_K_per_cm3": 4.7e+19, "distance_to_the_next_conduction_band_of_its_spin_eV": 0.36, "hole_mass_mₑ": 13, "hole_masses_by_direction_mₑ": {"along b": 9.0, "along c": 10, "along a": 46}, "hole_density_of_states_mass_mₑ": 8.3, "effective_density_of_valence_states_at_300_K_per_cm3": 6e+20, "distance_to_the_next_valence_band_of_its_spin_eV": 0.0}, "ground_state": {"method": "r²SCAN+rVV10", "program": "dft", "energy_above_hull_meV_per_atom": 0, "magnetic_order": "antiferromagnetic"}, "notes_on_the_results": {"notes": ["The gap of these bands, 0.68 eV, is well under HSE06's, 1.34, but HSE06 can overstate the gaps of such compounds, so either may be the nearer.", "The magnetic cell is twice as large as the crystal's primitive cell. That folds the bands, so the next band can be the same one, brought from another wavevector."]}, "run_times": {"this_property": ["r²SCAN+rVV10 single point with band energies, 5 runs (24 atoms, 64 k-points, spin-polarised): from 68 s (bands at 23 k-points) to 6.1 min (bands at 160 k-points) on 16 vCPUs (Intel Xeon), summing to 23 min.", "BoltzTraP2, band interpolation and Boltzmann transport (24 atoms, 10 bands, 404 irreducible k-points): 4 s on 4 vCPUs (AMD EPYC).", "Together these used 6.0 vCPU-hours."]}}